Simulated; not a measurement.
{"formula": "BaBeP2O7", "space_group": "P-1", "property": "orbital make-up of the electronic states", "method": {"name": "r²SCAN, with Löwdin's projections of the states", "program": "our DFT code", "known_error": "In our tests on 61 crystals, our DFT code and VASP agreed within 0.05 eV on a centre and 1 point on a share nine times in ten, but another choice of orbitals often changes a share by 10 to 60% of itself, and typically moves a centre by 0.1 eV, or by 0.3 for an early metal's d and 0.7 for a metal's p."}, "notes": ["Our DFT code projects the states on free atoms' orbitals, made orthogonal by Löwdin's method, and our own script averages over energy, so counts and shares are approximate.", "A shell's centre is the mean energy of the middle 80% of its filled states, over all its element's atoms, and its marks are the means around their 10% and 90% points. Its count includes its share of the bonds, so a formally empty shell has one too.", "What a shell has below the lowest energy that is counted, as in the 2s bands of N, O and F, is left out, so its count can be short.", "Energies are from the valence-band top, and states are counted down to −12 eV, or −17 for Ba 5p. A shell may have gaps between its marks, so its centre is a mean and needn't be a level. Weight in a distant band can pull a mark far out, and the centre too.", "The shares of the highest filled and the lowest empty state are means over any states that are degenerate with them. Those within 0.3 eV can differ, since a flatter band nearby can outweigh that state.", "The empty d shell of Ba is projected on for the shares, and not for the counts.", "The d shell of Ba is wide enough to take in part of the neighbours' states, so its weight in the filled states can be too high.", "These states are calculated without spin–orbit coupling, which would split Ba 5p.", "The remaining notes are on the crystal's structure and ground state.", "The gap in r²SCAN is typically 20 to 30% too narrow, by our tests."], "caution": "Some of these results are doubtful; see the notes after them.", "values": {"filled_shells": {"Ba 5p": {"electrons_per_atom": 5.9, "centre_eV": -10.21, "lower_mark_eV": -10.5, "upper_mark_eV": -8.8}, "P 3p": {"electrons_per_atom": 1.1, "centre_eV": -5.36, "lower_mark_eV": -8.7, "upper_mark_eV": -2.4}, "O 2p": {"electrons_per_atom": 5.1, "centre_eV": -2.85, "lower_mark_eV": -6.8, "upper_mark_eV": -0.7}}, "shares_within_0.3_eV_of_the_valence_band_top_percent": {"O 2p": 98, "Ba 5d": 1, "the rest": 2}, "shares_within_0.3_eV_of_the_conduction_band_bottom_percent": {"Ba 5d": 18, "O 2p": 4, "P 3p": 1, "the rest": 77}, "shares_of_the_highest_filled_state_percent": {"O 2p": 98, "the rest": 2}, "shares_of_the_lowest_empty_state_percent": {"Ba 5d": 5, "O 2p": 2, "P 3p": 1, "the rest": 92}}, "structure": {"cell": {"a": 5.129, "b": 7.372, "c": 7.504, "alpha": 102.4, "beta": 94.95, "gamma": 95.78}, "sites": [["Ba", "2i", 0.2274, 0.279, 0.4219], ["Be", "2i", 0.2683, 0.0722, 0.8358], ["P", "2i", 0.2354, 0.7779, 0.27], ["P", "2i", 0.3494, 0.7067, 0.8995], ["O", "2i", 0.0065, 0.1157, 0.7183], ["O", "2i", 0.192, 0.8583, 0.8492], ["O", "2i", 0.2191, 0.6471, 0.0695], ["O", "2i", 0.2388, 0.6579, 0.4088], ["O", "2i", 0.3254, 0.5381, 0.7458], ["O", "2i", 0.364, 0.2118, 0.0323], ["O", "2i", 0.487, 0.9165, 0.2948]], "relaxed_in": "r²SCAN", "starting_structure": "a guess, made by putting other elements into another crystal's structure, and relaxing or resizing it with learned potentials"}, "ground_state": {"method": "r²SCAN", "program": "our DFT code", "energy_above_hull_meV_per_atom": 1, "magnetic_order": "none"}, "notes_on_the_results": {"notes": ["The highest energy at which Ba 5p holds most of the states is −10.02 eV, and the next band begins 0.20 eV above that.", "The rest of the states lies in shells that aren't named, such as most elements' outer s, or in no orbital, as between the atoms. At the conduction-band bottom it is so large that the named shells are a poor description. Most metals' empty p shells aren't projected on, so their neighbours' counts and shares take in part of that weight."]}, "run_times": {"this_property": ["Our DFT code, r²SCAN single point with density of states, 2 runs (22 atoms, 80 k-points, 704-point k-mesh for the density of states): 66 to 91 s each on 16 vCPUs (Intel Xeon).", "Of these, the runs added for the analysis of the shells (methods run: r²SCAN) used 18 vCPU-minutes.", "Of these, the runs added for the analysis of the band edges (methods run: r²SCAN) used 24 vCPU-minutes.", "A calculation may also rest on runs that weren't added for it."]}}